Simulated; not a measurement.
{"formula": "Ge(PO4)(OH)", "space_group": "P2_1/c", "property": "effective masses", "method": {"name": "r²SCAN without spin–orbit coupling or phonons, as the bare bands' conductivity masses, averaged over each edge's carriers at 300 K", "program": "The DFT code and BoltzTraP2 26.3.1", "known_error": "In our tests against HSE06 with spin–orbit coupling, r²SCAN's mean masses were 8% off for the electrons of 12 semiconductors and 13% off for the holes of nine, which were mostly too light."}, "notes": ["A carrier's mass is the harmonic mean over directions.", "The distance to the next band is the least at one k-point, among the states within 0.1 eV of the edge.", "Coordinates of k are in the reciprocal axes of the conventional cell.", "The remaining notes are on the crystal's structure and ground state.", "The gap in r²SCAN is typically 20 to 30% too narrow, by our tests."], "caution": "Some of these results are doubtful; see the notes after them.", "values": {"electron_mass_mₑ": 0.49, "electron_masses_by_direction_mₑ": {"at 9° from the normal to the bc plane": 0.39, "at 9° from c": 0.5, "along b": 0.64}, "electron_density_of_states_mass_mₑ": 0.49, "effective_density_of_conduction_states_at_300_K_per_cm3": 8.7e+18, "conduction_bottom_at": "Γ", "distance_to_the_next_conduction_band_eV": 1.25, "hole_mass_mₑ": 2.3, "hole_masses_by_direction_mₑ": {"at 13° from the normal to the bc plane": 1.5, "along b": 2.9, "at 13° from c": 3.3}, "hole_density_of_states_mass_mₑ": 4.7, "effective_density_of_valence_states_at_300_K_per_cm3": 2.6e+20, "valence_top_at": "zone-boundary point k = (0.5, 0.5, 0)", "distance_to_the_next_valence_band_eV": 0.0}, "structure": {"cell": {"a": 7.079, "b": 6.987, "c": 7.172, "beta": 120.24}, "sites": [["Ge", "4e", 0.2468, 0.2481, 0.2474], ["H", "4e", 0.2052, 0.0203, 0.9747], ["P", "4e", 0.2519, 0.6268, 0.0025], ["O", "4e", 0.0602, 0.731, 0.403], ["O", "4e", 0.2368, 0.5009, 0.1693], ["O", "4e", 0.2429, 0.1563, 0.9948], ["O", "4e", 0.2535, 0.5041, 0.8262], ["O", "4e", 0.4507, 0.7413, 0.6071]], "relaxed_in": "r²SCAN", "starting_structure": "a guess, made by putting other elements into another crystal's structure, and relaxing or resizing it with learned potentials"}, "ground_state": {"method": "r²SCAN", "program": "dft", "energy_above_hull_meV_per_atom": 0, "magnetic_order": "none"}, "notes_on_the_results": {"notes": ["Two bands meet at the valence top, to within 5 meV.", "HSE06 puts the valence top at Γ, so the holes' masses may differ from these."]}, "run_times": {"this_property": ["r²SCAN single point with band energies, 5 runs (32 atoms, 32 k-points): from 6 s (bands at 60 k-points) to 35 s (bands at 320 k-points) on 16 vCPUs, summing to 97 s.", "BoltzTraP2, band interpolation and Boltzmann transport (32 atoms, 6 bands, 572 irreducible k-points): 5 s on 4 vCPUs (AMD EPYC).", "Together these used 26 vCPU-minutes."]}}